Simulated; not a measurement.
{"formula": "ScZr3F15", "space_group": "R-3c", "property": "phonon spectrum", "method": {"name": "harmonic phonons by finite displacements in r²SCAN", "program": "The DFT code for the forces and phonopy 4.13 for the interpolation, with our own scripts for the force constants and sums", "known_error": "In our tests of r²SCAN on insulators without moments, the highest optical frequency at Γ, without any longitudinal shift, was typically 1.3% from the measured one (91 crystals) and the entropy at 298 K 1.2% (62), with nine in ten within about 6 and 4%, but one soft polar mode was 30% too low."}, "notes": ["The force constants are from frozen waves at 4 distinct wavevectors, on a superlattice that is at least 15 Å across.", "The LO–TO splitting is from Born charges and ε∞ found by perturbation theory with r²SCAN.", "The optical frequencies at Γ are without the shift of the longitudinal modes.", "The sums over the modes are given whether or not the crystal survives to each temperature, and leave out anharmonicity and thermal expansion.", "An instability between the calculated wavevectors could be missed, as could a weak one to a uniform strain.", "The Debye temperature is that of a Debye spectrum with the same mean frequency, and can lie far from the usual one, which rests on the sound waves.", "The dispersion's lines are in the reciprocal axes of the conventional cell, and run from Γ up to the wave that doubles the primitive cell. A point with * is interpolated, which is least sure for the lowest branches, and can make a real mode imaginary. At ζ = 0 the longitudinal modes have their shift for that direction. Only the lowest and the highest modes are listed, and … stands for the rest.", "Wavevectors q are in the reciprocal axes of the conventional cell. After ≡ comes the shortest equivalent one.", "The remaining notes are on the crystal's structure and ground state.", "The gap of a halide in r²SCAN is typically 25 to 35% too narrow, by our tests."], "structure": {"cell": {"a": 12.08, "c": 11.095}, "sites": [["Sc", "6a", 0, 0, 0.25], ["Zr", "18e", 0.4308, 0, 0.25], ["F", "18e", 0.7088, 0, 0.25], ["F", "36f", 0.0547, 0.4783, 0.6235], ["F", "36f", 0.077, 0.1584, 0.1448]], "relaxed_in": "r²SCAN", "starting_structure": "a guess, made by putting other elements into another crystal's structure, and relaxing or resizing it with learned potentials"}, "values": {"has_imaginary_modes": false, "highest_frequency_cm-1": 651, "optical_frequencies_at_gamma_cm-1": [68, 74, 74, 84, 84, 85, 85, 87, 114, 122, 122, 123, 124, 134, 134, 143, 148, 148, 148, 160, 160, 189, 189, 205, 205, 206, 207, 208, 211, 211, 211, 212, 212, 212, 215, 224, 228, 228, 231, 231, 232, 245, 245, 249, 251, 254, 254, 256, 256, 256, 261, 261, 265, 275, 275, 282, 282, 305, 310, 315, 315, 317, 317, 321, 332, 332, 333, 333, 355, 356, 363, 363, 366, 366, 379, 379, 381, 381, 383, 391, 408, 408, 411, 413, 413, 423, 423, 427, 428, 433, 433, 439, 440, 440, 444, 444, 451, 451, 451, 456, 459, 459, 462, 468, 522, 573, 604, 604, 625, 640, 640], "highest_longitudinal_frequency_at_gamma_cm-1": 651, "frequencies_at_zone_boundary_cm-1": {"q = (0, 1/2, 1) ≡ (1/2, 1/2, 0)": [28, 68, 74, 80, 98, 101, 110, 116, 120, 122, 124, 128, 132, 133, 135, 139, 140, 141, 144, 147, 157, 158, 161, 173, 175, 177, 184, 190, 193, 193, 198, 198, 203, 209, 211, 214, 217, 217, 224, 227, 227, 229, 243, 248, 255, 256, 257, 261, 261, 265, 266, 267, 280, 280, 281, 286, 289, 289, 290, 290, 298, 301, 303, 308, 309, 310, 315, 319, 324, 326, 335, 340, 345, 361, 362, 370, 371, 372, 378, 378, 381, 382, 386, 391, 392, 394, 402, 409, 411, 418, 421, 426, 428, 430, 430, 435, 436, 444, 445, 445, 450, 455, 456, 456, 462, 466, 567, 583, 624, 628, 638, 640, 643, 647], "q = (1/2, 0, 1/2)": [54, 54, 72, 72, 78, 78, 86, 86, 101, 101, 113, 113, 122, 122, 133, 133, 144, 144, 152, 152, 163, 163, 172, 172, 180, 180, 187, 187, 195, 195, 201, 201, 207, 207, 213, 213, 219, 219, 229, 229, 235, 235, 236, 236, 239, 239, 248, 248, 256, 256, 261, 261, 268, 268, 281, 281, 293, 293, 297, 297, 300, 300, 305, 305, 311, 311, 326, 326, 331, 331, 343, 343, 355, 355, 368, 368, 371, 371, 383, 383, 385, 385, 393, 393, 396, 396, 409, 409, 419, 419, 428, 428, 432, 432, 439, 439, 443, 443, 446, 446, 450, 450, 455, 455, 460, 460, 566, 566, 621, 621, 635, 635, 637, 637], "q = (0, 0, 3/2) ≡ (0, 1, 1/2)": [87, 87, 106, 106, 106, 106, 124, 124, 124, 124, 124, 124, 141, 141, 141, 141, 141, 141, 156, 156, 156, 156, 156, 156, 183, 183, 183, 183, 188, 188, 200, 200, 200, 200, 211, 211, 221, 221, 221, 221, 248, 248, 248, 248, 253, 253, 263, 263, 273, 273, 273, 273, 281, 281, 281, 281, 282, 282, 290, 290, 291, 291, 291, 291, 307, 307, 325, 325, 325, 325, 342, 342, 352, 352, 352, 352, 354, 354, 376, 376, 390, 390, 390, 390, 398, 398, 403, 403, 403, 403, 424, 424, 424, 424, 435, 435, 439, 439, 439, 439, 457, 457, 458, 458, 458, 458, 582, 582, 640, 640, 640, 640, 648, 648]}, "dispersion_cm-1": {"(ζ, 0, 0)": {"ζ = 0": [0, 0, 0, 68, 74, 74, 84, 84, 85, 85, 87, 114, 122, 122, 123, 125, 134, 134, 143, 148, 148, 148, "…", 573, 604, 604, 625, 640, 640, 649], "ζ = 3/4*": [51, 78, 81, 82, 98, 102, 106, 113, 117, 119, 119, 126, 127, 134, 137, "…", 626, 638, 640, 645, 646], "ζ = 3/2": [28, 68, 74, 80, 98, 101, 110, 116, 120, 122, 124, 128, 132, 133, 135, "…", 628, 638, 640, 643, 647]}, "(ζ, ζ, 0)": {"ζ = 0": [0, 0, 0, 68, 74, 74, 84, 84, 85, 85, 87, 114, 122, 122, 123, 125, 134, 134, 143, 148, 148, 148, "…", 573, 604, 604, 625, 640, 640, 649], "ζ = 1/3*": [33, 55, 76, 87, 88, 91, 96, 104, 109, 116, 117, 120, 125, 129, 131, "…", 625, 630, 640, 644, 646], "ζ = 1/2": [28, 68, 74, 80, 98, 101, 110, 116, 120, 122, 124, 128, 132, 133, 135, "…", 628, 638, 640, 643, 647]}, "(0, 0, ζ)": {"ζ = 0": [0, 0, 0, 68, 74, 74, 84, 84, 85, 85, 88, 114, 122, 122, 123, 125, 134, 134, 144, 148, 148, 148, 160, 160, "…", 573, 604, 604, 625, 640, 640, 651], "ζ = 3/4*": [60, 79, 79, 81, 93, 93, 108, 110, 110, 112, 112, 115, 115, 119, 128, 128, 129, 141, 156, 156, 166, 168, 168, "…", 576, 622, 622, 634, 638, 638, 645], "ζ = 3/2": [87, 87, 106, 106, 106, 106, 124, 124, 124, 124, 124, 124, 141, 141, 141, 141, 141, 141, 156, 156, 156, 156, 156, 156, 183, 183, 183, 183, 188, 188, 200, 200, 200, 200, 211, 211, 221, 221, 221, 221, 248, 248, 248, 248, 253, 253, "…", 457, 457, 458, 458, 458, 458, 582, 582, 640, 640, 640, 640, 648, 648]}}, "density_of_states": {"bin_width_cm-1": 40, "percent_of_modes": [0, 3, 7, 8, 9, 10, 11, 10, 7, 10, 10, 8, 0, 0, 1, 3, 2]}, "mean_frequency_cm-1": 300, "mean_frequency_by_element_cm-1": {"Sc": 307, "Zr": 252, "F": 309}, "debye_temperature_of_the_mean_frequency_K": 575, "widest_gap_cm-1": 54, "branch_groups": [{"branches": 106, "range_cm-1": [0, 468], "kinetic_energy_percent": {"F": 78, "Zr": 17}}, {"branches": 2, "range_cm-1": [522, 586], "kinetic_energy_percent": {"F": 94}}, {"branches": 6, "range_cm-1": [604, 651], "kinetic_energy_percent": {"F": 90}}], "zero_point_energy_meV_per_atom": 55.7, "vibrational_free_energy_meV_per_atom": {"50 K": 56, "100 K": 54, "200 K": 44, "298 K": 26, "600 K": -68, "1000 K": -249}, "vibrational_entropy_J_per_K_mol_atoms": {"50 K": 1.2, "100 K": 4.9, "200 K": 13.9, "298 K": 21.4, "600 K": 37.1, "1000 K": 49.4}, "isochoric_heat_capacity_J_per_K_mol_atoms": {"50 K": 2.8, "100 K": 8.7, "200 K": 17.0, "298 K": 20.6, "600 K": 23.7, "1000 K": 24.5}, "isochoric_specific_heat_at_298_K_J_per_g_K": 0.648, "mean_on_site_force_constant_N_per_m": {"Sc": 292, "Zr": 419, "F": 130}, "rms_displacement_along_one_axis_at_298_K_Å": {"Sc": 0.07, "Zr": 0.061, "F": 0.106}, "rms_displacement_along_one_axis_at_0_K_Å": {"Sc": 0.04, "Zr": 0.032, "F": 0.062}, "rms_displacement_by_axis_at_298_K_Å": {"Sc": {"c": 0.076, "perpendicular to c": 0.066}, "Zr": {"c": 0.056, "perpendicular to c": 0.063}, "F": {"c": 0.103, "perpendicular to c": 0.108}}}, "ground_state": {"method": "r²SCAN", "program": "dft", "energy_above_hull_meV_per_atom": 0, "magnetic_order": "none"}, "notes_on_the_results": {"notes": ["The zone's boundary is listed only where a wave doubles the cell. The softest mode there has 72% of its kinetic energy on F and 22% on Zr. F moves furthest."]}, "run_times": {"this_property": ["r²SCAN single point (38 atoms, 24 k-points): 27 s on 4 vCPUs (AMD EPYC).", "r²SCAN single point, 91 runs: from 10 s (38 atoms, 24 k-points) to 34 s (76 atoms, 12 k-points) on 16 vCPUs, summing to 33 min.", "r²SCAN DFPT permittivity and Born charges with their ground state (38 atoms, 3×3×3 k-mesh, further k-points of its own for the field's response): 16 s on 16 vCPUs (AMD EPYC).", "phonopy, phonon spectrum and thermal properties from given force constants (38 atoms): 5 s on 4 vCPUs (AMD EPYC).", "phonopy, phonon density of states from given force constants (38 atoms): 2 s on 4 vCPUs (AMD EPYC).", "phonopy, phonon dispersion from given force constants (38 atoms): 2 s on 4 vCPUs (AMD EPYC).", "Together these used 9.0 vCPU-hours."]}}